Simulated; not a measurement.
{"formula": "PdVSe5", "space_group": "Cmcm", "property": "orbital make-up of the electronic states", "method": {"name": "r²SCAN+rVV10, with Löwdin's projections of the states", "program": "our DFT code", "known_error": "In our tests on 61 crystals, our DFT code and VASP agreed within 0.05 eV on a centre and 1 point on a share nine times in ten, but another choice of orbitals often changes a share by 10 to 60% of itself, and typically moves a centre by 0.1 eV, or by 0.3 for an early metal's d and 0.7 for a metal's p."}, "notes": ["Our DFT code projects the states on free atoms' orbitals, made orthogonal by Löwdin's method, and our own script averages over energy, so counts and shares are approximate.", "A shell's centre is the mean energy of the middle 80% of its filled states, over all its element's atoms, and its marks are the means around their 10% and 90% points. Its count includes its share of the bonds, so a formally empty shell has one too.", "Energies are from the Fermi level, and states are counted down to −12 eV, or −17 for V 3d and Se 4p. A shell may have gaps between its marks, so its centre is a mean and needn't be a level. Weight in a distant band can pull a mark far out, and the centre too.", "Densities of states are of both spins, and are converged to about 5%, except beside narrow peaks and in dips. Those at the Fermi level are averaged over about 0.1 eV, so beside a steep edge they take in its tail.", "The rest of the states lies in shells that aren't named, such as most elements' outer s, or in no orbital, as between the atoms. Most metals' empty p shells aren't projected on, so their neighbours' counts and shares take in part of that weight.", "These states are calculated without spin–orbit coupling, which would split Se 4p."], "structure": {"cell": {"a": 3.366, "b": 12.386, "c": 14.233}, "sites": [["Pd", "4a", 0, 0, 0], ["V", "4c", 0, 0.4896, 0.25], ["Se", "4c", 0, 0.8388, 0.25], ["Se", "8f", 0, 0.0979, 0.1545], ["Se", "8f", 0, 0.3874, 0.0873]], "relaxed_in": "r²SCAN+rVV10", "starting_structure": "a guess, made by putting other elements into a known structure and scaling its cell"}, "values": {"filled_shells": {"Pd 4d": {"electrons_per_atom": 8.8, "centre_eV": -3.73, "lower_mark_eV": -5.6, "upper_mark_eV": -1.8}, "V 3d": {"electrons_per_atom": 3.8, "centre_eV": -2.46, "lower_mark_eV": -6.5, "upper_mark_eV": -0.9}, "Se 4p": {"electrons_per_atom": 4.2, "centre_eV": -3.39, "lower_mark_eV": -6.0, "upper_mark_eV": -1.0}}, "states_at_the_fermi_level_per_eV_per_atom": 0.24, "mean_states_per_eV_per_atom_in_ranges_from_the_fermi_level": {"−1.5 to 0 eV": 0.52, "−0.3 to 0 eV": 0.27, "0 to 0.3 eV": 0.27, "0 to 1.5 eV": 0.5}, "shares_at_the_fermi_level_percent": {"Se 4p": 69, "V 3d": 16, "Pd 4d": 10, "the rest": 6}, "states_at_the_fermi_level_per_eV_per_atom_of_its_element": {"Pd 4d": 0.16, "V 3d": 0.26, "Se 4p": 0.23}}, "ground_state": {"method": "r²SCAN+rVV10", "program": "our DFT code", "energy_above_hull_meV_per_atom": 69, "magnetic_order": "none"}, "notes_on_the_results": {"notes": ["Within 1.5 eV of the Fermi level the density of states, per eV and atom and averaged over about 0.1 eV, is highest (0.96) at the lower end of that range. Within 1.5 eV of the Fermi level it is lowest (0.24) at the Fermi level."]}, "run_times": {"this_property": ["Our DFT code, r²SCAN+rVV10 single point with density of states (14 atoms, 363 k-points, 2,000-point k-mesh for the density of states): 73 s on 16 vCPUs (AMD EPYC)."]}}